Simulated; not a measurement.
{"property": "segregation of a dopant, solute or vacancy to a planar fault", "host": "GaN", "host_structure": "wurtzite", "fault": "prismatic stacking fault on (1 1 -2 0), with a shift of 1/2[1 -1 0 1]", "guest": "Mg on a site of Ga, at a charge of −1", "series": ["Guests on sites of Ga at the prismatic stacking fault on (1 1 -2 0), with a shift of 1/2[1 -1 0 1] in wurtzite GaN"], "definition": "A segregation energy is that of the cell with the guest at a site, less that with it at the reference, 12.0 Å from the fault's middle. A negative one means that the fault binds the guest. The cell has a uniform background of opposite charge, and no free carriers. The record is for this charge alone, which needn't be the stable one.", "method": "r²SCAN, with plane waves and PAW, in a fixed periodic cell of 240 sites, in which the faults lie 24 Å apart and the guest 10.4 Å from its images. The learned potential PET-MAD, which knows no charge, relaxed 24 starts, with the guest or its neighbours pushed off each site. r²SCAN relaxed every atom, from each ideal site, shaken and without symmetry. The plane waves faded out smoothly about a cutoff of 510 eV, with Gaussian smearing of 0.01 eV, and energies are taken to zero width. The k-mesh was 2×2×1, shifted off Γ. The DFT code's search for lower electronic states ran on each final structure, and included magnetic ones. HSE06 and PBEsol repeated the main sites as single points on r²SCAN's structures, at 480 and 480 eV. The structures were scaled by 1.000 for PBEsol, which brings the pure host to that functional's own volume. There is no spin–orbit coupling, and no vibration or temperature. Neighbours are listed out to 2.37 Å, or to 1.22 times the nearest one's distance if that is more.", "known_errors": "No segregation energy has been checked against a measurement. Wider or longer cells moved ten guests' energies by 0.003 eV (3%) on average, and at most by 0.019. A search with about three times the starts, and harder shakes, changed one of 32 cases drawn at random by over 0.01 eV: an interstitial H, by 0.08. None of those guests had a lone pair.", "segregation_energy_on_the_site_nearest_the_fault's_middle_eV": {"r2SCAN": -0.146, "HSE06": -0.135, "PBEsol": -0.136}, "agreement": "The methods agree on the sign. They span 0.011, or 8% of their mean size.", "sites": [{"height_ang": 0.92, "segregation_energy_eV": {"r2SCAN": -0.146, "HSE06": -0.135, "PBEsol": -0.136}, "r2SCAN": {"without_the_guest": {"neighbours_ang": "1 N at 1.914, 1 N at 1.942, 1 N at 1.960, 1 N at 2.017", "bader_charge_e": 1.65}, "neighbours_ang": "1 N at 2.002, 1 N at 2.040, 1 N at 2.047, 1 N at 2.147", "move_off_the_site_ang": 0.06, "bader_charge_e": 1.7, "gap_on_a_mesh_that_misses_the_band_edges_eV": 2.98}}, {"height_ang": 2.47, "segregation_energy_eV": {"r2SCAN": 0.152, "HSE06": 0.154, "PBEsol": 0.147}, "r2SCAN": {"without_the_guest": {"neighbours_ang": "1 N at 1.902, 1 N at 1.936, 1 N at 1.945, 1 N at 1.954", "bader_charge_e": 1.68}, "neighbours_ang": "1 N at 1.984, 1 N at 2.019, 1 N at 2.030, 1 N at 2.043", "move_off_the_site_ang": 0.03, "bader_charge_e": 1.7, "gap_on_a_mesh_that_misses_the_band_edges_eV": 2.96}}, {"height_ang": 4.07, "segregation_energy_eV": {"r2SCAN": -0.012}, "r2SCAN": {"without_the_guest": {"neighbours_ang": "2 N at 1.945, 2 N at 1.950", "bader_charge_e": 1.67}, "neighbours_ang": "1 N at 2.032, 2 N at 2.037, 1 N at 2.045", "move_off_the_site_ang": 0.03, "bader_charge_e": 1.7, "gap_on_a_mesh_that_misses_the_band_edges_eV": 3.03}}, {"height_ang": 5.66, "segregation_energy_eV": {"r2SCAN": 0.01}, "r2SCAN": {"without_the_guest": {"neighbours_ang": "3 N at 1.945, 1 N at 1.954", "bader_charge_e": 1.67}, "neighbours_ang": "3 N at 2.035, 1 N at 2.047", "move_off_the_site_ang": 0.02, "bader_charge_e": 1.7, "gap_on_a_mesh_that_misses_the_band_edges_eV": 3.06}}, {"height_ang": -10.44, "segregation_energy_eV": {"r2SCAN": -0.001}, "r2SCAN": {"without_the_guest": {"neighbours_ang": "3 N at 1.946, 1 N at 1.953", "bader_charge_e": 1.67}, "neighbours_ang": "3 N at 2.035, 1 N at 2.047", "move_off_the_site_ang": 0.02, "bader_charge_e": 1.7, "gap_on_a_mesh_that_misses_the_band_edges_eV": 3.07}}, {"height_ang": 12.03, "role": "the reference", "stands_at_eV": 0.0, "r2SCAN": {"without_the_guest": {"neighbours_ang": "3 N at 1.946, 1 N at 1.953", "bader_charge_e": 1.67}, "neighbours_ang": "3 N at 2.035, 1 N at 2.047", "move_off_the_site_ang": 0.02, "bader_charge_e": 1.7, "gap_on_a_mesh_that_misses_the_band_edges_eV": 3.07}}], "clean_fault_r2SCAN": {"energy_mJ_per_m2": 1021, "expansion_along_the_normal_ang": 0.185, "volume_for_each_site_ang3": 11.47}, "perfect_crystal_r2SCAN": {"space_group": "P6_3mc (186)", "unstrained_cell_to_which_the_indices_refer": {"a_ang": 3.184, "b_ang": 3.184, "c_ang": 5.184, "alpha": 90.0, "beta": 90.0, "gamma": 120.0}, "bulk_modulus_at_fixed_shape_and_sites_GPa": 197, "unstrained_gap_eV": 2.37}, "structures_r2SCAN": {"about": "The atoms are those nearest the guest, in Å from it, with z along the fault's normal.", "cell_ang": [[10.369, 0.0, 0.0], [0.0, 11.029, 0.0], [-2.592, 0.0, 24.063]], "at_a_height_of_0.92_ang": ["Mg 0.000 0.000 0.000", "N 0.636 0.904 1.670", "N 0.642 -0.034 -1.936", "N -2.047 0.005 0.000", "N 0.649 -2.046 -0.037", "Ga -0.027 -1.886 -1.835", "Ga -0.033 2.674 1.581", "Ga 2.538 0.883 1.568", "Ga 2.546 -0.056 -1.864", "Ga -0.039 -0.052 3.160", "Ga -2.639 0.879 1.542", "Ga 2.547 -1.928 -0.007", "N 3.196 -0.001 0.001", "Ga -2.625 -0.028 -1.832", "Ga -0.034 -2.825 1.526", "Ga -2.625 -1.873 0.012", "N -1.978 -1.945 -1.847", "Ga -0.031 0.862 -3.420"], "at_the_reference": ["Mg 0.000 0.000 0.000", "N 0.649 -1.928 0.000", "N 0.649 0.962 1.673", "N 0.649 0.962 -1.673", "N -2.047 0.000 0.000", "Ga 2.560 0.924 -1.600", "Ga 2.560 0.924 1.600", "Ga 2.561 -1.849 0.000", "Ga -0.010 2.747 -1.603", "Ga -0.010 2.747 1.603", "Ga -0.012 0.013 -3.181", "Ga -0.012 0.013 3.181", "Ga -0.011 -2.764 -1.577", "Ga -0.011 -2.764 1.577", "Ga -2.613 0.911 1.576", "Ga -2.613 0.911 -1.576", "Ga -2.613 -1.822 0.000", "N 3.205 0.000 0.000"]}, "run_times": ["r²SCAN relaxation of the perfect crystal, in the DFT code (4 atoms): 12 s on 8 vCPUs (AMD EPYC).", "a search of a boundary's structures on the learned potential PET-MAD (60 atoms): 46 s on 16 vCPUs (AMD EPYC).", "r²SCAN relaxation of a fault, with single points of it and of the perfect crystal, in the DFT code (60 atoms): 368 s on 16 vCPUs (AMD EPYC).", "a search of a guest's sites and forms on the learned potential PET-MAD (240 atoms): 131 s on 16 vCPUs (AMD EPYC).", "r²SCAN runs of the wide cell without a guest, in the DFT code, 2 runs (240 atoms): 31 to 142 s each on 16 vCPUs (AMD EPYC).", "r²SCAN relaxation and single point of a guest at one site, in the DFT code, 6 runs (240 atoms): 436 to 1,443 s each on 16 vCPUs (AMD EPYC, Intel Xeon).", "HSE06 single points on r²SCAN's structures, in the DFT code (240 atoms): 5,150 s on 32 vCPUs (AMD EPYC 9755).", "PBEsol search for the perfect crystal's volume, in the DFT code (4 atoms): 4 s on 8 vCPUs (AMD EPYC).", "PBEsol single points on r²SCAN's structures, in the DFT code, 3 runs (240 atoms): 301 to 504 s each on 16 vCPUs (Intel Xeon 6975P-C, Intel Xeon Platinum 8488C)."]}